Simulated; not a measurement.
{"series": "A film of a wurtzite-type crystal (0001), 8 cation planes thick, at the polar bulk's lattice, between W(110) electrodes, polarised upwards, with one N moved from the film's outermost layer into the electrode at the top face", "what_changes": "the film", "about": "These values are gathered from the members' own records, and the series may have further members that aren't given here. A pair of members is compared in the methods that have both. The methods disagree on it if two put it in opposite orders, each by more than any stated margin, and it's otherwise too close to tell if one is within that margin. Signs are counted likewise. A percentage is null where the mean size is within the margin. Agreement between methods doesn't show that they're right.", "quantities": [{"quantity": "the energy to make the defect, in eV", "methods_and_checks": ["Each is a shorted, periodic stack at 0 K, relaxed in r²SCAN+rVV10 in VASP from one domain, with interfaces that the learned potential PET-MAD proposed. The other methods are single points on that structure. The electrodes are strained onto the film, by amounts and in cells that can differ between members. An alloy is one ordered arrangement. A stack with an electrode of pure Fe, Co or Ni has collinear spin, and any other has no spin, even if it's magnetic. A defect can trade electrons with the electrodes, and a charged one is then a sheet of charge, which can cost more than a dilute one would. These energies have no measured values to be checked against. Faces of nearly the same energy can have very different barriers, and the search can miss a lower one. Between HfO₂, Hf₀.₅Zr₀.₅O₂ and ZrO₂ on one electrode, beyond the usual shift between those films, 30% of the barriers differed by over 0.25 eV (14% of their mean), and the worst by 2.5 eV, which can reverse the change on switching. So such a difference may come from the face that was found, and not from the film or electrode."], "members": [{"member": "AlN", "note": "There is one in 42 Å², and the emptied site is 16.9 Å above the bottom cation plane and the atom is 21.0 Å above the bottom cation plane. Its cell has 42 Å², with an electrode strained by up to 2%.", "r²SCAN+rVV10": 3.47, "PBEsol": 2.85, "LDA": 2.8, "RPBE": 3.18}, {"member": "Al₀.₆₇Sc₀.₃₃N", "note": "There is one in 83 Å², and the emptied site is 16.9 Å above the bottom cation plane and the atom is 21.0 Å above the bottom cation plane. Its cell has 83 Å², with an electrode strained by up to 5%. It has doubts on a distorted electrode.", "r²SCAN+rVV10": 2.53, "PBEsol": 1.9, "LDA": 1.83, "RPBE": 2.27}], "agreement": {"margin": 0.05, "all methods": {"on_each_member's_sign": {"agree": 2, "disagree": 0}, "on_each_pair's_order": {"agree": 1, "disagree": 0}}, "PBEsol against r²SCAN+rVV10": {"on_each_member's_sign": {"agree": 2, "disagree": 0}, "on_each_pair's_order": {"agree": 1, "disagree": 0}, "mean_difference": -0.625, "mean_absolute_difference_as_percent_of_the_mean_size": 20.8, "mean_absolute_difference_in_changes_between_members_as_percent_of_their_mean_size": 1.1}, "LDA against r²SCAN+rVV10": {"on_each_member's_sign": {"agree": 2, "disagree": 0}, "on_each_pair's_order": {"agree": 1, "disagree": 0}, "mean_difference": -0.685, "mean_absolute_difference_as_percent_of_the_mean_size": 22.8, "mean_absolute_difference_in_changes_between_members_as_percent_of_their_mean_size": 3.2}, "RPBE against r²SCAN+rVV10": {"on_each_member's_sign": {"agree": 2, "disagree": 0}, "on_each_pair's_order": {"agree": 1, "disagree": 0}, "mean_difference": -0.275, "mean_absolute_difference_as_percent_of_the_mean_size": 9.2, "mean_absolute_difference_in_changes_between_members_as_percent_of_their_mean_size": 3.2}}}]}